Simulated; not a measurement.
{"property": "segregation of a dopant, solute or vacancy to a planar fault", "host": "SiC", "host_structure": "zinc-blende", "fault": "extrinsic stacking fault on (1 1 1)", "guest": "P on a site of Si, at a charge of +1", "series": ["Guests on sites of Si at the extrinsic stacking fault on (1 1 1) in zinc-blende SiC"], "definition": "A segregation energy is that of the cell with the guest at a site, less that with it at the reference, 11.6 Å from the fault's middle. A negative one means that the fault binds the guest. The cell has a uniform background of opposite charge, and no free carriers. The record is for this charge alone, which needn't be the stable one. The fault is polar: in r²SCAN an electron's potential energy steps by +0.253 eV across it, as the height rises towards the cation face. So a positive guest lies 0.253 eV higher anywhere below the fault, until free carriers screen the step. Its energies are shifted to count from the crystal on the other side, with the repeated cell's own field taken out. Every method takes r²SCAN's step, so they agree more than they otherwise would.", "method": "r²SCAN, with plane waves and PAW, in a fixed periodic cell of 240 sites, in which the faults lie 25 Å apart and the guest 10.7 Å from its images. The learned potential PET-MAD, which knows no charge, relaxed 24 starts, with the guest or its neighbours pushed off each site. r²SCAN relaxed every atom, from each ideal site, shaken and without symmetry. The plane waves faded out smoothly about a cutoff of 390 eV, with Gaussian smearing of 0.01 eV, and energies are taken to zero width. The k-mesh was 2×2×1, shifted off Γ. The DFT code's search for lower electronic states ran on each final structure, and included magnetic ones. HSE06 and PBEsol repeated the main sites as single points on r²SCAN's structures, at 390 and 390 eV. The structures were scaled by 1.000 for PBEsol, which brings the pure host to that functional's own volume. There is no spin–orbit coupling, and no vibration or temperature. Neighbours are listed out to 2.30 Å, or to 1.22 times the nearest one's distance if that is more.", "known_errors": "No segregation energy has been checked against a measurement. Wider or longer cells moved ten guests' energies by 0.003 eV (3%) on average, and at most by 0.019. A search with about three times the starts, and harder shakes, changed one of 32 cases drawn at random by over 0.01 eV: an interstitial H, by 0.08. None of those guests had a lone pair.", "segregation_energy_on_the_site_nearest_the_fault's_middle_eV": {"r2SCAN": 0.156, "HSE06": 0.158, "PBEsol": 0.156}, "agreement": "The methods agree on the sign. They span 0.002, or 1% of their mean size.", "lowest_site_near_the_fault": {"height_ang": 4.09, "segregation_energy_eV": {"r2SCAN": 0.026, "HSE06": 0.024, "PBEsol": 0.027}}, "sites": [{"height_ang": -0.95, "segregation_energy_eV": {"r2SCAN": 0.156, "HSE06": 0.158, "PBEsol": 0.156}, "r2SCAN": {"without_the_guest": {"stacking": "cubic", "neighbours_ang": "4 C at 1.885", "bader_charge_e": 2.9}, "neighbours_ang": "4 C at 1.821", "move_off_the_site_ang": 0.0, "bader_charge_e": 2.52, "gap_on_a_mesh_that_misses_the_band_edges_eV": 2.25}}, {"height_ang": 1.57, "segregation_energy_eV": {"r2SCAN": 0.138, "HSE06": 0.139, "PBEsol": 0.141}, "r2SCAN": {"without_the_guest": {"stacking": "hexagonal", "neighbours_ang": "3 C at 1.888, 1 C at 1.893", "bader_charge_e": 2.88}, "neighbours_ang": "3 C at 1.824, 1 C at 1.831", "move_off_the_site_ang": 0.0, "bader_charge_e": 2.46, "gap_on_a_mesh_that_misses_the_band_edges_eV": 2.3}}, {"height_ang": -3.47, "segregation_energy_eV": {"r2SCAN": 0.264}, "r2SCAN": {"without_the_guest": {"stacking": "hexagonal", "neighbours_ang": "3 C at 1.888, 1 C at 1.893", "bader_charge_e": 2.88}, "neighbours_ang": "3 C at 1.824, 1 C at 1.831", "move_off_the_site_ang": 0.0, "bader_charge_e": 2.46, "gap_on_a_mesh_that_misses_the_band_edges_eV": 2.13}}, {"height_ang": 4.09, "segregation_energy_eV": {"r2SCAN": 0.026, "HSE06": 0.024, "PBEsol": 0.027}, "r2SCAN": {"without_the_guest": {"stacking": "cubic", "neighbours_ang": "4 C at 1.885", "bader_charge_e": 2.9}, "neighbours_ang": "4 C at 1.821", "move_off_the_site_ang": 0.0, "bader_charge_e": 2.52, "gap_on_a_mesh_that_misses_the_band_edges_eV": 2.27}}, {"height_ang": -11.01, "segregation_energy_eV": {"r2SCAN": 0.253}, "r2SCAN": {"without_the_guest": {"stacking": "cubic", "neighbours_ang": "4 C at 1.886", "bader_charge_e": 2.89}, "neighbours_ang": "4 C at 1.823", "move_off_the_site_ang": 0.0, "bader_charge_e": 2.5, "gap_on_a_mesh_that_misses_the_band_edges_eV": 1.95}}, {"height_ang": 11.64, "role": "the reference", "stands_at_eV": 0.0, "r2SCAN": {"without_the_guest": {"stacking": "cubic", "neighbours_ang": "4 C at 1.886", "bader_charge_e": 2.89}, "neighbours_ang": "4 C at 1.823", "move_off_the_site_ang": 0.0, "bader_charge_e": 2.5, "gap_on_a_mesh_that_misses_the_band_edges_eV": 1.99}}], "clean_fault_r2SCAN": {"energy_mJ_per_m2": -1.5, "expansion_along_the_normal_ang": 0.015, "volume_for_each_site_ang3": 10.34}, "perfect_crystal_r2SCAN": {"space_group": "F-43m (216)", "unstrained_cell_to_which_the_indices_refer": {"a_ang": 4.356, "b_ang": 4.356, "c_ang": 4.356, "alpha": 90.0, "beta": 90.0, "gamma": 90.0}, "bulk_modulus_at_fixed_shape_and_sites_GPa": 227, "unstrained_gap_eV": 1.72}, "structures_r2SCAN": {"about": "The atoms are those nearest the guest, in Å from it, with z along the fault's normal.", "cell_ang": [[9.241, -5.336, 0.0], [0.0, 10.671, 0.0], [0.0, 0.0, 25.167]], "at_a_height_of_-0.95_ang": ["P 0.000 0.000 0.000", "C 0.000 0.000 1.820", "C -1.487 -0.858 -0.608", "C 1.487 -0.858 -0.608", "C 0.000 1.717 -0.608", "Si 1.557 2.664 0.008", "Si 3.086 0.016 0.008", "Si -1.529 -2.680 0.008", "Si 1.529 -2.680 0.008", "Si -3.086 0.016 0.008", "Si -1.557 2.664 0.008", "Si 1.555 0.898 2.513", "Si 0.000 -1.796 2.513", "Si -1.555 0.898 2.513", "Si -1.532 -0.884 -2.539", "Si 1.532 -0.884 -2.539", "Si 0.000 1.769 -2.539", "C 0.000 0.000 -3.162"], "at_the_reference": ["P 0.000 0.000 0.000", "C 0.000 0.000 1.822", "C 1.488 0.859 -0.607", "C 0.000 -1.718 -0.607", "C -1.488 0.859 -0.607", "Si -3.085 -0.016 0.011", "Si 1.529 2.680 0.010", "Si 3.086 -0.016 0.010", "Si -1.557 -2.664 0.010", "Si 1.557 -2.664 0.010", "Si -1.529 2.680 0.011", "Si -1.555 -0.898 2.511", "Si 1.555 -0.898 2.511", "Si 0.000 1.796 2.511", "Si 1.530 0.883 -2.534", "Si 0.000 -1.767 -2.534", "Si -1.530 0.883 -2.534"]}, "run_times": ["r²SCAN relaxation of the perfect crystal, in the DFT code (2 atoms): 8 s on 8 vCPUs (AMD EPYC).", "r²SCAN relaxation of a fault, with single points of it and of the perfect crystal, in the DFT code, 2 runs (20 to 38 atoms): 52 to 78 s each on 16 vCPUs (AMD EPYC, Intel Xeon 6975P-C).", "a search of a guest's sites and forms on the learned potential PET-MAD (240 atoms): 85 s on 16 vCPUs (AMD EPYC).", "r²SCAN runs of the wide cell without a guest, in the DFT code, 2 runs (240 atoms): 19 to 117 s each on 16 vCPUs (AMD EPYC 9755).", "r²SCAN relaxation and single point of a guest at one site, in the DFT code, 6 runs (240 atoms): 145 to 396 s each on 16 vCPUs (Intel Xeon).", "HSE06 single points on r²SCAN's structures, in the DFT code (240 atoms): 1,235 s on 32 vCPUs (AMD EPYC 9755).", "PBEsol search for the perfect crystal's volume, in the DFT code (2 atoms): 3 s on 8 vCPUs (AMD EPYC).", "PBEsol single points on r²SCAN's structures, in the DFT code, 4 runs (240 atoms): 85 to 100 s each on 16 vCPUs (Intel Xeon 6975P-C, Intel Xeon Platinum 8488C)."]}